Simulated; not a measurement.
{"reaction": "AlH(CH3)2 + Si2H6 → AlH2(CH3) + CH3SiH2SiH3", "what": "Exchange of ligands in the gas: CH3 on Al changes places with H on the Si of Si2H6.", "about": "One reaction of two uncharged molecules in the gas. The first is a precursor for atomic layer or chemical vapour deposition, a fragment of one or the product of its earlier exchanges, and the other a co-reactant, etchant, by-product or radical that it may meet. Such reactions run where doses overlap, and are only analogues of those on a surface. The reaction was listed by rule, so the same pair may react faster in another way, and its molecules may never have been made. Each is taken as a monomer, though some, such as BH3 and many of Al's, dimerise. Formulas show which atoms are joined, and no multiple bonds.", "method": {"program": "PySCF 2.15.1, in Gaussian basis sets with density fitting. Elements beyond Kr have scalar-relativistic core potentials, and lighter ones no relativity.", "search": "The learned potential OrbMol-v2 searched each molecule's shapes, conformers and spins. It sought the path from random guesses with the bonds half made, and by drawing the free molecules together, and followed each saddle down on both sides. Isomers of one complex are taken to interconvert freely.", "structures": "The lowest few forms of each molecule and the lowest path's saddles were relaxed in ωB97X-D3(BJ), in def2-TZVP with def2-SVP on C and H. So were that path's intermediates, and the reactants' complex and the deepest one where the potential binds them by over 34 kJ/mol, in one whole spin. That functional also gave the harmonic vibrations (by finite differences), the dipoles, the Mayer bond orders and the Hirshfeld charges, whose free atoms are spherical, spin-restricted Hartree–Fock ones.", "energies": "Single points on those structures in def2-TZVPD, with no counterpoise correction. ωB97M-V is the main method, and each molecule has the spin that is lowest in it. Open shells are unrestricted, and so is a singlet saddle, pair's complex or molecule with a partly filled d shell, where ωB97X-D3(BJ) finds that lower. Those states were tested for stability only in that functional, from which the others start. The d⁰ molecules of Cr, Ru and Os were tested too, unless a doubt says otherwise, but are taken as open shells only where all four functionals prefer that by 8 kJ/mol or more, since exact exchange favours it. Other singlet molecules are restricted and untested. r²SCAN has no exact exchange, and usually puts barriers too low. Spin–orbit coupling is left out, but for the levels of free O, OH and halogen atoms, which are from separate first-order PBE0 runs in our DFT code.", "CCSD(T)": "On restricted Hartree–Fock orbitals with a frozen core, in def2-TZVPP, plus MP2's change on going to def2-QZVPP. It isn't extrapolated to a complete basis. Transition metals' outer s and p shells, and the d shells of Ga to Br and In to I, are correlated in these valence bases with no counterpoise correction, which overbinds their saddles and complexes (by up to 26 kJ/mol, or 39%, in a few tests in MP2).", "thermal_terms": "Ideal gases at 1 bar, of rigid rotors with unscaled harmonic vibrations, each in one conformer. The entropy of modes under about 100 cm⁻¹ is damped by Grimme's formula. All the methods share these terms.", "rates": "Transition-state theory from the free reactants over each saddle, with Eckart's tunnelling. That is in series with their meeting, as hard spheres 5 Å across, and with the products' parting, by detailed balance with such a meeting (or for a single product, with its falling apart at kT/h). They're forward rates, in the limit of high pressure, with any complex in a steady state. An error of 10 kJ/mol changes one eightfold at 300 °C. The shared entropies' error can be tenfold too, and isn't in the spread."}, "known_errors": ["Against measurements on small molecules, ωB97M-V missed three of our five marks. Its reaction enthalpies are off by 7 kJ/mol on average (8%) in 27 cases with no transition metal, which passed, and by 20 (24%) in 14 with one, which missed. Its 16 rates of abstraction are off threefold on average, which passed. Its 12 other rates are off twentyfold, and their changes between like cases by 106%, which missed. The worst are its only two of transition metals: Ti(NMe2)4 with NH3 is ten million times too slow, for no known reason, and Fe(CO)4 with H2, which changes spin, 20,000 times too fast. Its 20 activation energies are off by 7 kJ/mol (42%), which missed. In that order CCSD(T), which lacks that Ti case, is off by 6%, 16%, elevenfold, eightfold and 21%. Four more cases have no calculated rate. Nearly all the rates are of silanes and germanes, and none is of Mo, W, Ru, Rh or Ir, nor of an exchange between centres, a silylation, an addition to an oxo or a transfer of O.", "In 47 random cases with a rate, most of them small, a separate search from other random starts gave one over ten times higher in 1 (2%), by 300,000 times, and over ten times lower in 2.", "DFT refines only the potential's lowest saddle for a stage, unless that fails. "], "molecules": {"AlH(CH3)2": {"spin": "singlet", "reacting_bonds": ["Al–C 1.95 Å, order 1.06"], "charges_e": ["Al +0.55"], "dipole_D": 0.75, "symmetry_number": 2}, "Si2H6": {"spin": "singlet", "reacting_bonds": ["Si–H 1.49 Å, order 0.95"], "charges_e": ["Si +0.20"], "dipole_D": 0.0, "symmetry_number": 6}, "AlH2(CH3)": {"spin": "singlet", "reacting_bonds": ["Al–H 1.59 Å, order 0.95"], "charges_e": ["Al +0.52"], "dipole_D": 0.82, "symmetry_number": 2}, "CH3SiH2SiH3": {"spin": "singlet", "reacting_bonds": ["Si–C 1.88 Å, order 1.11"], "charges_e": ["Si +0.23"], "dipole_D": 0.92, "symmetry_number": 1}}, "reaction_enthalpy_at_298_K_kJ_mol": {"ωB97M-V": 5.2, "PW6B95-D3(BJ)": 5.5, "PBE0-D3(BJ)": 4.5, "r²SCAN-D4": 6.7, "CCSD(T)": 5.5, "range": "2.2 kJ/mol, of values near zero", "signs": "agree"}, "of_which_zero_point_kJ_mol": 0.8, "reaction_entropy_at_298_K_J_mol_K": 5.2, "ωB97M-V_reaction_free_energy_at_1_bar_kJ_mol": {"100 °C": 3.1, "200 °C": 2.3, "300 °C": 1.6, "400 °C": 0.8}, "paths": [{"whole_spin": "singlet", "tries": 128, "path": "The lowest found. A lower one may exist.", "stages": [{"saddle_between": "the reactants' complex and the products' complex, by descents on the potential, whose saddle is like this one", "imaginary_mode_cm-1": "375i", "enthalpy_over_the_free_reactants_at_298_K_kJ_mol": {"ωB97M-V": 87.3, "PW6B95-D3(BJ)": 76.1, "PBE0-D3(BJ)": 71.8, "r²SCAN-D4": 74.0, "CCSD(T)": 91.7, "range": "19.9 kJ/mol, 25% of their mean size", "signs": "agree"}, "of_which_zero_point_kJ_mol": 12.7, "entropy_at_298_K_J_mol_K": -179.6, "parting": ["Al–C 2.09 Å, order 0.61", "Si–H 1.70 Å, order 0.43"], "forming": ["Al–H 1.66 Å, order 0.47", "Si–C 2.24 Å, order 0.56"], "other_bonds_between_the_two": ["Al–Si 2.60 Å, order 0.29"], "charge_on_the_first_reactants_atoms_e": 0.05, "structure_Å": "Al 0.00 0.00 0.00; C 1.44 1.24 -0.43; H 1.55 2.02 0.34; H 1.25 1.75 -1.40; H 2.41 0.73 -0.52; C -1.69 1.12 0.52; H -1.59 2.07 1.05; H -1.51 1.37 -0.55; H -2.74 0.80 0.54; H -0.50 -1.22 -0.88; Si -2.22 -2.28 1.68; H -3.03 -2.76 2.84; H -1.18 -3.29 1.37; H -3.13 -2.12 0.51; Si -1.27 -0.23 2.25; H -2.36 0.64 2.81; H 0.24 -0.57 1.54; H -0.43 -0.36 3.49"}], "lowest_complexes_found": [{"what": "the products' complex", "enthalpy_over_the_free_reactants_at_298_K_kJ_mol": {"ωB97M-V": -23.2, "PW6B95-D3(BJ)": -28.1, "PBE0-D3(BJ)": -29.7, "r²SCAN-D4": -25.1, "range": "6.5 kJ/mol, 25% of their mean size", "signs": "agree"}, "entropy_at_298_K_J_mol_K": -154.9, "parting": ["Al–C 3.61 Å, order 0.00", "Si–H 2.80 Å, order 0.03"], "forming": ["Al–H 1.60 Å, order 0.87", "Si–C 1.86 Å, order 1.15"], "other_bonds_between_the_two": ["Al–Si 2.96 Å, order 0.16", "Al–H 1.91 Å, order 0.22"], "charge_on_the_first_reactants_atoms_e": -0.01}]}], "rates": {"°C": [100, 200, 300, 400], "log10_rate_constant_cm3_per_molecule_and_s": {"ωB97M-V": [-28.0, -25.2, -23.4, -22.0], "PW6B95-D3(BJ)": [-26.4, -24.0, -22.3, -21.2], "PBE0-D3(BJ)": [-25.8, -23.5, -21.9, -20.8], "r²SCAN-D4": [-26.1, -23.7, -22.1, -21.0], "CCSD(T)": [-28.6, -25.7, -23.8, -22.4], "range": [2.8, 2.2, 1.9, 1.6]}, "ωB97M-V_log10_chance_per_collision": [-18.6, -15.8, -14.1, -12.8], "ωB97M-V_limited_at_300_°C_by": "a saddle", "ωB97M-V_tunnelling_factor_at_the_highest_saddle": [1.1, 1.1, 1.0, 1.0]}, "run_times": ["search over shapes, conformers and spins, with the learned potential OrbMol-v2, 4 runs (7 to 11 atoms): 12 to 23 s each on 4 vCPUs (AMD EPYC, Intel Xeon).", "ωB97X-D3(BJ) relaxations and vibrations, and single points in four functionals, in PySCF, 4 runs (7 to 11 atoms): 45 to 149 s each on 4 vCPUs (AMD EPYC).", "search for a reaction's path, with the learned potential OrbMol-v2, 2 runs (18 atoms): 284 to 293 s each on 16 vCPUs (Intel Xeon).", "ωB97X-D3(BJ) saddle search and vibrations, and single points in four functionals, in PySCF (18 atoms): 655 s on 8 vCPUs (AMD EPYC).", "ωB97X-D3(BJ) relaxation of a complex, its vibrations, and single points in four functionals, in PySCF (18 atoms): 464 s on 8 vCPUs (AMD EPYC).", "CCSD(T) in a triple-zeta basis, and MP2 in that and a quadruple-zeta one, in PySCF (18 atoms): 890 s on 16 vCPUs (AMD EPYC).", "CCSD(T) in a triple-zeta basis, and MP2 in that and a quadruple-zeta one, in PySCF, 3 runs (7 to 10 atoms): 32 to 158 s each on 4 vCPUs (AMD EPYC).", "CCSD(T) in a triple-zeta basis, and MP2 in that and a quadruple-zeta one, in PySCF (11 atoms): 127 s on 8 vCPUs (AMD EPYC)."]}